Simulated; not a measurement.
{"material": "Pm-3n Nb₃Sn(110) on Fd-3m La₂Hf₂O₇(110)", "family": "metals on semiconductors and insulators", "design": {"substrate": "La2Hf2O7", "film": "Nb3Sn", "fit": 1}, "method": "One abrupt interface between two stoichiometric slabs in vacuum, at 0 K, with the film strained to the substrate. Indices are on the axes of each space group's standard setting. Each crystal was relaxed beforehand in r²SCAN+rVV10 in VASP. The learned potential PET-MAD ranked its faces and endings, and with D3 chose the arrangement, and but for magnetic metals and some other magnets set the film's thinning and inner displacements and each slab's far face, which DFT holds as they are. r²SCAN+rVV10 in our DFT code (PAW, 480 eV, dipole correction) relaxed up to 6 Å on each side of the interface, and the same atoms of each slab alone, for up to three pairs of endings. The values are those of the pair with the highest work of separation less the cost of its two cuts, which is the potential's less what the bare slabs gain in DFT. Band edges are those of the unstrained bulk crystals in HSE06, plus any spin–orbit shift from r²SCAN in VASP, lined up by the atoms' potentials in each slab's middle, and followed to the interface along any field there.", "check_against_measurements": {"summary": "The barriers were compared with published measurements on 249 pairs, whatever face was measured and with a pair's two barriers related by its measured gap, and were 0.45 eV off for electrons and 0.53 for holes (root mean square), with the largest misses on wide gaps. Their differences between two substrates under one metal beat predicting none, though for electrons only narrowly without the gaps of over 5 eV, but those between two metals on one substrate didn't: they were 0.44 eV off against 0.38, though 70% of those measured at 0.2 eV or more had the right sign. The works were compared with those of 62 pairs, mostly from liquid drops on ceramics or glass and then raised by 28% (the median by which the solid metals' calculated surface energies exceed their liquids' measured surface tensions), and were 0.76 J/m² too high on average, most of all on nitrides, SiC and diamond, and their differences were worse than predicting none (1.04 against 0.54 J/m²). The dipole is unchecked. Where two metals' barriers were calculated to differ by 0.65 eV or more, the measured difference was typically a third of that, so a ranking of metals is the calculation's, and may not hold in real contacts. The 25 electron barriers that were calculated at 0.6 eV or less, with 1.5 eV or more for holes, were 0.5 eV too low on average. About a fifth of the library was added after this comparison: most of its magnets, ordered alloys and semimetals, every crystal of over 24 atoms, and those with Pr, Nd or a noble gas. Eleven electron barriers with those metals, seven of them Cr's, were then 0.77 eV off, or 0.43 without Cr on BN, which was 2.2 eV too low. Three more were stopped unfinished.", "properties": {"electron barrier": {"bar": "missed, with an error in a change of substrate of 0.63 eV, against a bar of 0.40 and 1.31 for predicting no change", "least_change_taken_as_resolved": "0.65 eV"}, "hole barrier": {"bar": "missed, with an error in a change of substrate of 0.80 eV, against a bar of 0.40 and 1.71 for predicting no change", "least_change_taken_as_resolved": "0.8 eV"}}, "failed": {"a barrier's change between two metals on one substrate": "an error of 0.44 eV, against a bar of 0.40 and 0.38 for predicting no change", "work of separation": "an error in a change of 1.04 J/m², against a bar of 0.45 and 0.54 for predicting no change"}}, "known_limit": "Against measurements of liquid metals on crystals with a gap, this method's works of separation did worse than predicting no change. They are those of ideal, clean faces, and can be many times the measured ones, above all on diamond, SiC and nitrides. Our DFT code often warns that a k-mesh, which is shifted off Γ, lacks the crystal's symmetry. For 107 bulk crystals with that warning, the HSE06 gaps were within 0.1 eV of VASP's. Its effect on the slabs is untested.", "warnings": ["Nothing tests how far the two crystals would react in time, or whether this interface could be grown. Other faces, endings or oxygen contents can give very different values."], "caution": "Some of these results are doubtful; see the notes after them.", "substrate": {"formula": "La2Hf2O7", "space_group": "Fd-3m", "lattice_lengths_A": [10.736, 10.736, 10.736], "face": "(110)", "cells_in_the_ending": 1, "outer_planes_before_relaxing": "O₂, LaHf at 0.3 Å, O₂ at 0.7 Å, La₂Hf₂O₆ at 2.2 Å (the cut goes through a plane of O₄, and leaves it partly filled, with O₂)", "on_the_relaxed_bare_face": "each element's outermost atom lies at a depth of 0.0 Å for O, 0.2 Å for La and 0.3 Å for Hf", "hse06_gap_eV": 5.9, "r2scan_rvv10_gap_without_spin_orbit_coupling_eV": 4.76, "spin_orbit_coupling_included": true, "bare_ionisation_energy_eV": 6.66, "bare_electron_affinity_eV": 0.76}, "film": {"formula": "Nb3Sn", "space_group": "Pm-3n", "lattice_lengths_A": [5.291, 5.291, 5.291], "face": "(110)", "cells_in_the_ending": 1, "outer_planes_before_relaxing": "Nb₂, Nb₂ at 0.9 Å, Nb₂ at 1.9 Å, Sn₂ at 2.8 Å", "on_the_relaxed_bare_face": "each element's outermost atom lies at a depth of 0.0 Å for Nb and 2.7 Å for Sn", "note": "The lattice lengths are the unstrained crystal's, and the bare levels the strained film's.", "bare_work_function_eV": 3.68}, "fit": "2 cells of Nb₃Sn(110) on 1 of La₂Hf₂O₇(110), with [1-10] along [1-10], in 81.5 Å² and 174 atoms; the film is strained by +1.5% and +1.5% in the plane and −1.3% along its normal", "values": {"electron_barrier_eV": 1.74, "hole_barrier_eV": 4.17, "work_of_separation_J_per_m2": 1.4, "shortest_distance_across_A": 2.06, "interface_dipole_eV": 1.19}, "standard_errors": {}, "definitions": {"electron_barrier_eV": "The substrate's conduction edge less the Fermi level.", "hole_barrier_eV": "The Fermi level less the substrate's valence edge.", "work_of_separation_J_per_m2": "The energy to part the interface into two relaxed slabs, with the film still strained.", "shortest_distance_across_A": "The shortest distance between an atom of the substrate and one of the film.", "interface_dipole_eV": "How far joining raises the film's levels against the substrate's, from where a common vacuum level puts them."}, "search": ["the learned potential PET-MAD, with D3's dispersion, relaxed 30 placings of 3 pairs of endings, and has a work of separation of 1.45 J/m² for this one", "La₂Hf₂O₇ ends, before relaxing and in one cell of its face, in O₂, LaHf at 0.3 Å, O₂ at 0.7 Å, La₂Hf₂O₆ at 2.2 Å (the cut goes through a plane of O₄, and leaves it partly filled, with O₂)", "Nb₃Sn ends, before relaxing and in one cell of its face, in Nb₂, Nb₂ at 0.9 Å, Nb₂ at 1.9 Å, Sn₂ at 2.8 Å"], "other_endings": ["in the same DFT with Nb₃Sn ending in Sn, Nb₂ at 0.9 Å, Nb₂ at 1.9 Å, Nb₂ at 2.8 Å (the cut goes through a plane of Sn₂, and leaves it partly filled, with Sn), which ranks 0.22 J/m² behind: electron barrier 2.64 eV, hole barrier 3.27 eV, dipole +1.12 eV and work of separation 1.21 J/m², with a bare work function of 4.51 eV for Nb₃Sn and Nb–O nearest across (its joined cell's furthest atom, of O, moved 2.11 Å; less sure, for a rearranged joined cell)", "in the same DFT with Nb₃Sn ending in Sn₂, Nb₂ at 0.9 Å, Nb₂ at 1.9 Å, Nb₂ at 2.8 Å, which ranks 0.64 J/m² behind: electron barrier 2.27 eV, hole barrier 3.63 eV, dipole +1.64 eV and work of separation 0.77 J/m², with a bare work function of 4.67 eV for Nb₃Sn and Nb–O nearest across (its joined cell's furthest atom, of O, moved 0.58 Å)"], "bonding": "shortest distance across 2.06 Å (Nb–O, the film's atom first); contacts within 1.17 times their covalent radii and 0.7 Å of both atoms' shortest: Nb–O 4.9 per nm² at 2.06–2.16 Å, Nb–La 2.5 per nm² at 2.75–3.36 Å, Nb–Hf 2.5 per nm² at 3.43–3.59 Å", "structure": {"cell_A": [[7.592, 0.0, 0.0], [0.0, 10.736, 0.0], [0.0, 0.0, 48.0]], "symbols": "O O La Hf O O La La Hf Hf O O O O O O O O O O La La Hf Hf O O O O La La Hf Hf O O O O O O O O O O La La Hf Hf O O O O La La Hf Hf O O O O O O O O O O La La Hf Hf O O O O La La Hf Hf O O O O O O O O O O La La Hf Hf O O O O La La Hf Hf O O O O O O O O La Hf O O Sn Sn Nb Nb Nb Nb Nb Nb Sn Sn Nb Nb Nb Nb Nb Nb Sn Sn Nb Nb Nb Nb Nb Nb Sn Sn Nb Nb Nb Nb Nb Nb Sn Sn Nb Nb Nb Nb Nb Nb Sn Sn Nb Nb Nb Nb Nb Nb Sn Sn Nb Nb Nb Nb Nb Nb Sn Sn Nb Nb Nb Nb Nb Nb", "substrate_atoms": 110, "positions_from_the_learned_potential_A": [[5.9, 8.11, 6.75], [1.69, 8.11, 6.74], [3.79, 9.57, 6.95], [7.59, 9.23, 7.09], [1.48, 0.01, 7.3], [6.12, 0.01, 7.3], [1.92, 6.7, 8.72], [5.67, 6.7, 8.71], [1.8, 1.2, 8.91], [5.79, 1.2, 8.91], [3.79, 8.3, 8.77], [0.0, 5.51, 8.85], [0.0, 2.12, 8.84], [3.8, 0.72, 8.58], [0.0, 8.55, 8.9], [3.8, 5.18, 8.82], [1.58, 10.7, 10.41], [2.26, 2.7, 10.27], [5.34, 2.7, 10.27], [6.01, 10.7, 10.41], [7.59, 4.04, 10.57], [3.8, 9.26, 10.81], [7.59, 9.32, 10.8], [3.79, 4.1, 10.6], [6.01, 8.07, 11.08], [5.35, 5.36, 11.1], [2.24, 5.36, 11.09], [1.58, 8.07, 11.08], [5.69, 1.34, 12.62], [1.9, 1.34, 12.62], [5.69, 6.71, 12.62], [1.9, 6.71, 12.62], [7.59, 2.68, 12.62], [3.8, 10.74, 12.62], [3.8, 7.57, 12.62], [0.0, 5.85, 12.62], [3.8, 3.16, 12.62], [0.0, 10.26, 12.62], [5.35, 5.37, 14.17], [6.03, 8.05, 14.17], [1.56, 8.05, 14.17], [2.24, 5.37, 14.17], [3.8, 9.39, 14.51], [0.0, 4.03, 14.51], [3.8, 4.03, 14.51], [0.0, 9.39, 14.51], [2.24, 2.68, 14.85], [1.56, 10.74, 14.85], [6.03, 10.74, 14.85], [5.35, 2.68, 14.85], [1.9, 6.71, 16.41], [5.69, 6.71, 16.41], [1.9, 1.34, 16.41], [5.69, 1.34, 16.41], [3.8, 8.05, 16.41], [0.0, 5.37, 16.41], [0.0, 2.2, 16.41], [3.8, 0.48, 16.41], [0.0, 8.53, 16.41], [3.8, 4.89, 16.41], [1.56, 0.0, 17.97], [2.24, 2.68, 17.97], [5.35, 2.68, 17.97], [6.03, 0.0, 17.97], [0.0, 4.03, 18.31], [3.8, 9.39, 18.31], [0.0, 9.39, 18.31], [3.8, 4.03, 18.31], [6.03, 8.05, 18.65], [5.35, 5.37, 18.65], [2.24, 5.37, 18.65], [1.56, 8.05, 18.65], [5.68, 1.39, 20.14], [1.92, 1.4, 20.14], [5.71, 6.68, 20.17], [1.89, 6.67, 20.19], [0.0, 2.7, 20.25], [3.8, 0.0, 20.22], [3.8, 7.56, 20.21], [0.0, 5.85, 20.2], [3.81, 3.18, 20.24], [7.57, 10.26, 20.24], [5.37, 5.36, 21.73], [6.04, 8.05, 21.73], [1.55, 8.05, 21.76], [2.25, 5.37, 21.75], [3.77, 9.21, 21.98], [0.01, 4.08, 22.22], [3.8, 4.09, 22.2], [0.01, 9.33, 22.08], [2.21, 2.74, 22.47], [1.63, 10.73, 22.41], [5.96, 10.69, 22.51], [5.38, 2.72, 22.52], [2.0, 6.59, 24.19], [5.67, 6.7, 23.92], [1.79, 1.31, 23.85], [5.78, 1.3, 23.89], [3.8, 8.28, 24.08], [0.03, 5.48, 24.03], [7.59, 2.19, 24.03], [3.78, 1.11, 24.37], [7.52, 8.58, 24.01], [3.84, 5.1, 24.0], [1.45, 10.63, 25.3], [6.18, 0.14, 25.63], [3.61, 9.92, 25.8], [0.06, 9.21, 25.93], [6.18, 7.58, 26.15], [1.67, 7.95, 26.18], [3.9, 6.24, 41.25], [0.18, 8.93, 41.26], [3.08, 8.92, 40.36], [1.01, 6.24, 40.36], [5.84, 7.58, 39.43], [5.84, 10.26, 39.43], [1.18, 8.92, 38.53], [2.91, 6.24, 38.53], [0.13, 6.24, 37.58], [3.95, 8.92, 37.58], [6.79, 8.92, 36.74], [4.89, 6.24, 36.74], [2.04, 7.58, 35.77], [2.04, 10.26, 35.77], [4.9, 8.92, 34.83], [6.78, 6.24, 34.83], [3.94, 6.24, 33.92], [0.15, 8.92, 33.92], [2.99, 8.92, 33.02], [1.11, 6.23, 33.02], [5.87, 7.56, 32.1], [5.83, 10.25, 32.11], [1.11, 8.97, 31.13], [3.0, 6.18, 31.13], [0.21, 6.27, 30.26], [3.96, 8.86, 30.31], [6.79, 9.0, 29.25], [5.03, 6.16, 29.27], [2.02, 7.63, 28.16], [1.97, 10.31, 28.72], [4.96, 8.33, 27.69], [6.98, 6.18, 27.52], [3.9, 0.87, 41.25], [0.18, 3.56, 41.26], [3.08, 3.56, 40.36], [1.01, 0.87, 40.36], [5.84, 2.22, 39.43], [5.84, 4.9, 39.43], [1.18, 3.55, 38.53], [2.91, 0.87, 38.53], [0.13, 0.87, 37.58], [3.95, 3.55, 37.58], [6.79, 3.55, 36.74], [4.89, 0.87, 36.74], [2.04, 2.21, 35.77], [2.04, 4.9, 35.77], [4.9, 3.55, 34.83], [6.78, 0.87, 34.83], [3.94, 0.87, 33.92], [0.15, 3.55, 33.92], [2.99, 3.55, 33.02], [1.11, 0.87, 33.02], [5.82, 2.22, 32.12], [5.85, 4.9, 32.09], [1.09, 3.56, 31.06], [2.99, 0.86, 31.11], [0.04, 0.93, 30.33], [3.96, 3.51, 30.32], [6.69, 3.53, 29.09], [4.85, 0.84, 29.18], [1.98, 2.23, 28.5], [2.15, 4.86, 28.54], [4.74, 3.8, 27.6], [6.73, 0.83, 27.56]], "relaxed_positions_A": [[5.9, 8.11, 6.75], [1.69, 8.11, 6.74], [3.79, 9.57, 6.95], [7.59, 9.23, 7.09], [1.48, 0.01, 7.3], [6.12, 0.01, 7.3], [1.92, 6.7, 8.72], [5.67, 6.7, 8.71], [1.8, 1.2, 8.91], [5.79, 1.2, 8.91], [3.79, 8.3, 8.77], [0.0, 5.51, 8.85], [0.0, 2.12, 8.84], [3.8, 0.72, 8.58], [0.0, 8.55, 8.9], [3.8, 5.18, 8.82], [1.58, 10.7, 10.41], [2.26, 2.7, 10.27], [5.34, 2.7, 10.27], [6.01, 10.7, 10.41], [7.59, 4.04, 10.57], [3.8, 9.26, 10.81], [7.59, 9.32, 10.8], [3.79, 4.1, 10.6], [6.01, 8.07, 11.08], [5.35, 5.36, 11.1], [2.24, 5.36, 11.09], [1.58, 8.07, 11.08], [5.69, 1.34, 12.62], [1.9, 1.34, 12.62], [5.69, 6.71, 12.62], [1.9, 6.71, 12.62], [7.59, 2.68, 12.62], [3.8, 10.74, 12.62], [3.8, 7.57, 12.62], [0.0, 5.85, 12.62], [3.8, 3.16, 12.62], [0.0, 10.26, 12.62], [5.35, 5.37, 14.17], [6.03, 8.05, 14.17], [1.56, 8.05, 14.17], [2.24, 5.37, 14.17], [3.8, 9.39, 14.51], [0.0, 4.03, 14.51], [3.8, 4.03, 14.51], [0.0, 9.39, 14.51], [2.24, 2.68, 14.85], [1.56, 10.74, 14.85], [6.03, 10.74, 14.85], [5.35, 2.68, 14.85], [1.9, 6.71, 16.41], [5.69, 6.71, 16.41], [1.9, 1.34, 16.41], [5.69, 1.34, 16.41], [3.8, 8.05, 16.41], [0.0, 5.37, 16.41], [0.0, 2.2, 16.41], [3.8, 0.48, 16.41], [0.0, 8.53, 16.41], [3.8, 4.89, 16.41], [1.56, 0.0, 17.97], [2.24, 2.68, 17.97], [5.35, 2.68, 17.97], [6.03, 0.0, 17.97], [0.0, 4.03, 18.31], [3.8, 9.39, 18.31], [0.0, 9.39, 18.31], [3.8, 4.03, 18.31], [6.03, 8.05, 18.65], [5.35, 5.37, 18.65], [2.24, 5.37, 18.65], [1.56, 8.05, 18.65], [5.68, 1.39, 20.2], [1.92, 1.4, 20.19], [5.71, 6.68, 20.18], [1.89, 6.67, 20.21], [0.0, 2.71, 20.23], [3.8, 0.0, 20.22], [3.79, 7.56, 20.21], [0.0, 5.86, 20.18], [3.81, 3.17, 20.23], [7.56, 10.26, 20.23], [5.37, 5.35, 21.72], [6.03, 8.05, 21.73], [1.55, 8.05, 21.75], [2.26, 5.36, 21.74], [3.76, 9.21, 22.02], [0.03, 4.06, 22.24], [3.81, 4.08, 22.21], [0.0, 9.33, 22.09], [2.22, 2.71, 22.45], [1.61, 10.73, 22.4], [5.97, 10.7, 22.52], [5.38, 2.7, 22.49], [2.01, 6.59, 24.22], [5.67, 6.7, 23.94], [1.79, 1.3, 23.87], [5.79, 1.3, 23.91], [3.81, 8.28, 24.09], [0.03, 5.5, 23.98], [7.6, 2.19, 24.0], [3.79, 1.06, 24.32], [7.52, 8.56, 24.0], [3.84, 5.08, 23.99], [1.45, 10.6, 25.29], [6.21, 0.12, 25.62], [3.64, 9.97, 25.87], [0.05, 9.18, 25.91], [6.22, 7.56, 26.16], [1.64, 7.93, 26.2], [3.87, 6.25, 41.28], [0.15, 8.94, 41.28], [3.05, 8.93, 40.38], [0.98, 6.25, 40.38], [5.81, 7.59, 39.46], [5.81, 10.27, 39.46], [1.14, 8.93, 38.56], [2.88, 6.25, 38.55], [0.1, 6.25, 37.6], [3.92, 8.93, 37.6], [6.75, 8.93, 36.76], [4.86, 6.24, 36.76], [2.01, 7.59, 35.79], [2.01, 10.27, 35.79], [4.87, 8.93, 34.85], [6.75, 6.25, 34.85], [3.91, 6.24, 33.95], [0.11, 8.93, 33.94], [2.95, 8.93, 33.04], [1.07, 6.24, 33.04], [5.82, 7.56, 32.15], [5.8, 10.25, 32.14], [1.09, 8.93, 31.14], [2.95, 6.19, 31.15], [0.12, 6.28, 30.28], [3.97, 8.86, 30.32], [6.78, 9.04, 29.23], [4.96, 6.14, 29.25], [2.04, 7.59, 28.19], [1.94, 10.26, 28.76], [4.91, 8.32, 27.67], [6.93, 6.1, 27.53], [3.87, 0.88, 41.28], [0.15, 3.57, 41.28], [3.05, 3.56, 40.38], [0.98, 0.88, 40.38], [5.81, 2.22, 39.46], [5.81, 4.91, 39.46], [1.14, 3.56, 38.56], [2.88, 0.88, 38.55], [0.1, 0.88, 37.6], [3.92, 3.56, 37.6], [6.75, 3.56, 36.76], [4.86, 0.88, 36.76], [2.01, 2.22, 35.79], [2.01, 4.91, 35.79], [4.87, 3.56, 34.85], [6.75, 0.88, 34.85], [3.91, 0.88, 33.95], [0.11, 3.56, 33.94], [2.95, 3.56, 33.04], [1.07, 0.87, 33.04], [5.8, 2.22, 32.17], [5.82, 4.9, 32.14], [1.08, 3.58, 31.1], [2.94, 0.85, 31.1], [0.01, 0.93, 30.36], [3.97, 3.53, 30.35], [6.68, 3.5, 29.14], [4.84, 0.87, 29.2], [1.97, 2.24, 28.61], [2.08, 4.89, 28.58], [4.66, 3.74, 27.6], [6.77, 0.84, 27.58]], "largest_force_eV_per_A": 0.052}, "notes_on_the_results": {"warnings": ["La₂Hf₂O₇'s bare levels, and so the dipole, are those of its partly filled plane, and may be far from a real surface's. So may the line-up, where the crystals hardly bond."]}, "run_times": ["structure search with the learned potential PET-MAD and D3 (174 atoms): 531 s on 16 vCPUs (AMD EPYC).", "r²SCAN+rVV10 potentials and edges of a bulk crystal in our DFT code (22 atoms): 9 s on 16 vCPUs (AMD EPYC).", "HSE06 band edges of a bulk crystal in our DFT code (22 atoms): 20 s on 60 vCPUs (AMD EPYC).", "r²SCAN+rVV10 relaxation of a slab in our DFT code, 7 runs (64 to 174 atoms): 63 to 1,687 s each on 16 vCPUs (AMD EPYC, Intel Xeon).", "r²SCAN+rVV10 single point of a slab in our DFT code, 3 runs (174 atoms): 477 to 739 s each on 60 vCPUs (Intel Xeon).", "r²SCAN+rVV10 single point of a slab in our DFT code, 4 runs (64 to 110 atoms): 48 to 148 s each on 16 vCPUs (AMD EPYC)."]}